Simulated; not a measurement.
{"series": "Thermal ALD from Cu(dmap)2 and AlI3 and then H2", "what_changes": "the film or its face", "about": "These values are gathered from the members' own records, and the series may have further members that aren't given here. A pair of members is compared in the methods that have both. The methods disagree on it if two put it in opposite orders, each by more than any stated margin, and it's otherwise too close to tell if one is within that margin. Signs are counted likewise. A percentage is null where the mean size is within the margin. Agreement between methods doesn't show that they're right.", "quantities": [{"quantity": "the lowest temperature at which one dose of the precursor by itself leaves a C atom a nm² in broken ligands, in K", "methods_and_checks": ["Our own mean-field simulations of thermal ALD on one face of the film, every 25 °C from 50 to 650 °C, with rate constants from plane-wave DFT: rev-vdW-DF2's structures and vibrations, and each functional's single points. Doses are 10 Pa of the precursor for 2 s and 100 Pa of each co-reactant for 10 s. optB88-vdW is close kin to rev-vdW-DF2, and RPBE has no dispersion, which can give a molecule a false barrier to landing. The model has only the film's own surface and buries free carbon only where a quantity says so, so it can miss the decomposition that ends a real window. It assumes that by-products never return, so that an uphill cycle can run, that a dose of Si or B limits itself, and that just one layer of a compound film can react in a cycle, and mixes freely. It also assumes that H and a co-reactant's own species don't crowd the precursor's, though in DFT's layers they do. Many windows rest on that, so a note gives rev-vdW-DF2's value with shared crowding where it differs. Each cycle has its own list of steps, whose choice can change a carbon-bearing precursor's growth hundreds of times, and decide whether there is any. A full layer can jam, since a step's products need their whole size in it, which can give a false lack of growth. Growth can be very sensitive to those sizes: making one residue 7% smaller cut one cycle's a hundredfold, and giving fragments that differ only in H their own sizes, in place of one, moved some onsets by over 200 K, in several functionals alike. Growth counts as the film's where it's near its composition, the precursor doesn't go on depositing with its residues, and no one foreign solid stays favoured, with over one atom a nm² of its foreign elements on the face, through all the doses (in unlimited growth, the precursor's) of the last cycle, or of most of the last ones where they swing. One usually is after some dose, so a real film may be impure. Growth doesn't count as self-limited where a longer dose of the precursor, or of a co-reactant with Al or Zn, was found to raise the deposit steeply, to several layers. All four functionals put every checked deposition from a halide, a carbonyl or RuO4 too far uphill, by about half of its enthalpy's mean size, so a lack of growth, or etching, may be false even where they agree. This model missed our pass mark against published processes (70% of each outcome right, and temperatures within 50 K, better than guessing their median and 75% in order). So did an earlier version, whose cases guided its changes. It ran at its own doses, on flat faces, and is fitted to no case, but wasn't built blind to any. Growth counted, self-limited or not, at any temperature that the paper tried, unless one foreign solid stayed favoured. The figures are rev-vdW-DF2's. Its new cases are too few for a pass. Of 6 processes that grew the metal, it grew it in 3, but all of those are just old cases with one more dose. In 6 that grew an oxide or a nitride, it grew no metal, but nothing else either. For 7 precursors, its temperatures of decomposition were a mean 219 K from the published ones (42% of the absolute temperature; +162 K with its sign), or 120 K (23%; +40 K) if their carbon can become graphite, against 85 K for guessing their median. Many of the published ones are only upper bounds, and one is disputed. On the old cases, which are no test of the changes, it grew the metal in 19 of the 24 that did (RPBE in 4, and rev-vdW-DF2 in 2 if every adsorbate crowds every other), and wrongly in 3 of the 11 that didn't. It was off by 78 K (16%; +58 K) in 18 lowest reported temperatures of growth, against 47 K for guessing, and by 267 K (50%; +255 K) in 8 of decomposition, or 126 K (24%; +37 K) with graphite, against 86 K. Temperatures outside 50 to 650 °C count as those ends, and without graphite 9 of the 15 precursors didn't decompose below 650 °C. Most of the processes that grew the metal burn the ligands of Ru, Rh or Ir, and none confirms the model's growth from a chloride, or of a silicide or an aluminide. The model also missed our pass mark on published processes for Co, Cu, Ni, Pt, W and four nitrides, with no silicide or aluminide among them. They were listed beforehand, but the model was then changed after runs on closely related cycles, and a few weren't calculated. In rev-vdW-DF2 it grew the metal in 13 of 15 that did (7 if every adsorbate crowds every other, and 4 in RPBE), though two of those were only a Cu precursor's own decomposition. The count stayed at 13 until more of nitrogen's steps were added, which made it 14, but that came after these results had been seen, so the gain is no test. It grew the metal in just 2 of 12 more that had been set aside as poorer tests. It grew a conducting nitride in 2 of 10 that did, and only from 450 °C. Of 28 that gave an oxide, another nitride or nothing, it wrongly grew the conductor in 11 (4 with that crowding), and nothing in 14. With O₂ or O₃ as the only co-reactant, all 12 processes of Co, Cu, Ni and W really gave oxides, but it gave the metal in 7. It was off by a mean 122 K (23% of the absolute temperature; +89 K with its sign) in 11 lowest reported temperatures of growth, most of all on the nitrides, against 79 K for guessing their median. In 11 temperatures of decomposition, many only bounds and none on Cu or Ni, it was off by 264 K (51%; +264 K), or 135 K (26%; +84 K) with graphite, against 66 K. Those figures count as 650 °C the 2 that didn't grow below that, and the 7 that didn't decompose (1 with graphite)."], "members": [{"member": "η₂-CuAl(001)", "note": "None up to 923 K in RPBE. With shared crowding, 573 K. Any metal from the precursor by itself grows at this compound face's rates, though it would soon cover the face, so such growth may be false. As the precursor lands, a ligand already lets go of much of its hold on the metal, so its binding includes that, and its first barriers aren't those of the whole molecule. Whether a search finds such a form is partly chance, and can make similar precursors' binding differ by over 2 eV. The precursor's carbon has no sink in the model's main runs, so any that stays shuts the face, and limits the growth by assumption. A lack of deposition by the precursor alone, or a window's upper end, is therefore no sign that it's stable. In the other limit, if its carbon can also become graphite with no barrier, which may be too easy, the precursor alone first goes on depositing at 175 °C in rev-vdW-DF2. Only bare C atoms and chains become graphite, so any other fragments can jam the face, and delay that by over 100 K. Near or below the simulated amounts of O*, DFT's layers rebuild the face or react, so their saturation is unsure, and a real face may go on reacting.", "rev-vdW-DF2": 523.0, "r²SCAN+rVV10": 523.0, "optB88-vdW": 523.0}, {"member": "θ-CuAl₂(001)", "note": "Perhaps lower in RPBE. With shared crowding, 398 K. As the precursor lands, a ligand already lets go of much of its hold on the metal, so its binding includes that, and its first barriers aren't those of the whole molecule. Whether a search finds such a form is partly chance, and can make similar precursors' binding differ by over 2 eV. The precursor's carbon has no sink in the model's main runs, so any that stays shuts the face, and limits the growth by assumption. A lack of deposition by the precursor alone, or a window's upper end, is therefore no sign that it's stable. In the other limit, if its carbon can also become graphite with no barrier, which may be too easy, the precursor alone still stops up to 650 °C in rev-vdW-DF2. Other residues, or fragments that don't reach bare C, can still shut the face, so that is no sign of stability either. Near or below the simulated amounts of Cu*, dmap* and O*, DFT's layers rebuild the face or react, so their saturation is unsure, and a real face may go on reacting.", "rev-vdW-DF2": 423.0, "r²SCAN+rVV10": 423.0, "optB88-vdW": 448.0, "RPBE": 323.0}, {"member": "θ-CuAl₂(101)", "note": "None up to 923 K in RPBE. With shared crowding, none. As the precursor lands, a ligand already lets go of much of its hold on the metal, so its binding includes that, and its first barriers aren't those of the whole molecule. Whether a search finds such a form is partly chance, and can make similar precursors' binding differ by over 2 eV. The precursor's carbon has no sink in the model's main runs, so any that stays shuts the face, and limits the growth by assumption. A lack of deposition by the precursor alone, or a window's upper end, is therefore no sign that it's stable. In the other limit, if its carbon can also become graphite with no barrier, which may be too easy, the precursor alone still stops up to 650 °C in rev-vdW-DF2. Other residues, or fragments that don't reach bare C, can still shut the face, so that is no sign of stability either. Near or below the simulated amounts of Cu*, dmap* and O*, DFT's layers rebuild the face or react, so their saturation is unsure, and a real face may go on reacting.", "rev-vdW-DF2": 423.0, "r²SCAN+rVV10": 423.0, "optB88-vdW": 398.0}], "agreement": {"margin": 25.0, "all methods but RPBE": {"on_each_member's_sign": {"agree": 3, "disagree": 0}, "on_each_pair's_order": {"agree": 2, "disagree": 0, "too_close_to_tell": 1}}, "all methods": {"on_each_member's_sign": {"agree": 3, "disagree": 0}, "on_each_pair's_order": {"agree": 2, "disagree": 0, "too_close_to_tell": 1}}, "r²SCAN+rVV10 against rev-vdW-DF2": {"on_each_member's_sign": {"agree": 3, "disagree": 0}, "on_each_pair's_order": {"agree": 2, "disagree": 0, "too_close_to_tell": 1}, "mean_difference": 0.0, "mean_absolute_difference_as_percent_of_the_mean_size": 0.0, "mean_absolute_difference_in_changes_between_members_as_percent_of_their_mean_size": 0.0}, "optB88-vdW against rev-vdW-DF2": {"on_each_member's_sign": {"agree": 3, "disagree": 0}, "on_each_pair's_order": {"agree": 2, "disagree": 0, "too_close_to_tell": 1}, "mean_difference": 0.0, "mean_absolute_difference_as_percent_of_the_mean_size": 3.7, "mean_absolute_difference_in_changes_between_members_as_percent_of_their_mean_size": 50.0}}}, {"quantity": "the width of the film's window of self-limited growth up to 400 °C, in K (25 for each temperature in it)", "methods_and_checks": ["Our own mean-field simulations of thermal ALD on one face of the film, every 25 °C from 50 to 650 °C, with rate constants from plane-wave DFT: rev-vdW-DF2's structures and vibrations, and each functional's single points. Doses are 10 Pa of the precursor for 2 s and 100 Pa of each co-reactant for 10 s. optB88-vdW is close kin to rev-vdW-DF2, and RPBE has no dispersion, which can give a molecule a false barrier to landing. The model has only the film's own surface and buries free carbon only where a quantity says so, so it can miss the decomposition that ends a real window. It assumes that by-products never return, so that an uphill cycle can run, that a dose of Si or B limits itself, and that just one layer of a compound film can react in a cycle, and mixes freely. It also assumes that H and a co-reactant's own species don't crowd the precursor's, though in DFT's layers they do. Many windows rest on that, so a note gives rev-vdW-DF2's value with shared crowding where it differs. Each cycle has its own list of steps, whose choice can change a carbon-bearing precursor's growth hundreds of times, and decide whether there is any. A full layer can jam, since a step's products need their whole size in it, which can give a false lack of growth. Growth can be very sensitive to those sizes: making one residue 7% smaller cut one cycle's a hundredfold, and giving fragments that differ only in H their own sizes, in place of one, moved some onsets by over 200 K, in several functionals alike. Growth counts as the film's where it's near its composition, the precursor doesn't go on depositing with its residues, and no one foreign solid stays favoured, with over one atom a nm² of its foreign elements on the face, through all the doses (in unlimited growth, the precursor's) of the last cycle, or of most of the last ones where they swing. One usually is after some dose, so a real film may be impure. Growth doesn't count as self-limited where a longer dose of the precursor, or of a co-reactant with Al or Zn, was found to raise the deposit steeply, to several layers. All four functionals put every checked deposition from a halide, a carbonyl or RuO4 too far uphill, by about half of its enthalpy's mean size, so a lack of growth, or etching, may be false even where they agree. This model missed our pass mark against published processes (70% of each outcome right, and temperatures within 50 K, better than guessing their median and 75% in order). So did an earlier version, whose cases guided its changes. It ran at its own doses, on flat faces, and is fitted to no case, but wasn't built blind to any. Growth counted, self-limited or not, at any temperature that the paper tried, unless one foreign solid stayed favoured. The figures are rev-vdW-DF2's. Its new cases are too few for a pass. Of 6 processes that grew the metal, it grew it in 3, but all of those are just old cases with one more dose. In 6 that grew an oxide or a nitride, it grew no metal, but nothing else either. For 7 precursors, its temperatures of decomposition were a mean 219 K from the published ones (42% of the absolute temperature; +162 K with its sign), or 120 K (23%; +40 K) if their carbon can become graphite, against 85 K for guessing their median. Many of the published ones are only upper bounds, and one is disputed. On the old cases, which are no test of the changes, it grew the metal in 19 of the 24 that did (RPBE in 4, and rev-vdW-DF2 in 2 if every adsorbate crowds every other), and wrongly in 3 of the 11 that didn't. It was off by 78 K (16%; +58 K) in 18 lowest reported temperatures of growth, against 47 K for guessing, and by 267 K (50%; +255 K) in 8 of decomposition, or 126 K (24%; +37 K) with graphite, against 86 K. Temperatures outside 50 to 650 °C count as those ends, and without graphite 9 of the 15 precursors didn't decompose below 650 °C. Most of the processes that grew the metal burn the ligands of Ru, Rh or Ir, and none confirms the model's growth from a chloride, or of a silicide or an aluminide. The model also missed our pass mark on published processes for Co, Cu, Ni, Pt, W and four nitrides, with no silicide or aluminide among them. They were listed beforehand, but the model was then changed after runs on closely related cycles, and a few weren't calculated. In rev-vdW-DF2 it grew the metal in 13 of 15 that did (7 if every adsorbate crowds every other, and 4 in RPBE), though two of those were only a Cu precursor's own decomposition. The count stayed at 13 until more of nitrogen's steps were added, which made it 14, but that came after these results had been seen, so the gain is no test. It grew the metal in just 2 of 12 more that had been set aside as poorer tests. It grew a conducting nitride in 2 of 10 that did, and only from 450 °C. Of 28 that gave an oxide, another nitride or nothing, it wrongly grew the conductor in 11 (4 with that crowding), and nothing in 14. With O₂ or O₃ as the only co-reactant, all 12 processes of Co, Cu, Ni and W really gave oxides, but it gave the metal in 7. It was off by a mean 122 K (23% of the absolute temperature; +89 K with its sign) in 11 lowest reported temperatures of growth, most of all on the nitrides, against 79 K for guessing their median. In 11 temperatures of decomposition, many only bounds and none on Cu or Ni, it was off by 264 K (51%; +264 K), or 135 K (26%; +84 K) with graphite, against 66 K. Those figures count as 650 °C the 2 that didn't grow below that, and the 7 that didn't decompose (1 with graphite)."], "members": [{"member": "η₂-CuAl(001)", "note": "Any metal from the precursor by itself grows at this compound face's rates, though it would soon cover the face, so such growth may be false. As the precursor lands, a ligand already lets go of much of its hold on the metal, so its binding includes that, and its first barriers aren't those of the whole molecule. Whether a search finds such a form is partly chance, and can make similar precursors' binding differ by over 2 eV. The precursor's carbon has no sink in the model's main runs, so any that stays shuts the face, and limits the growth by assumption. A lack of deposition by the precursor alone, or a window's upper end, is therefore no sign that it's stable. In the other limit, if its carbon can also become graphite with no barrier, which may be too easy, the precursor alone first goes on depositing at 175 °C in rev-vdW-DF2. Only bare C atoms and chains become graphite, so any other fragments can jam the face, and delay that by over 100 K. At 125 to 150 °C in RPBE the cycles don't settle, but swing, and their mean is given. Such swings need the model's uniform layer, and may not be real. Near or below the simulated amounts of O*, DFT's layers rebuild the face or react, so their saturation is unsure, and a real face may go on reacting.", "rev-vdW-DF2": 0.0, "r²SCAN+rVV10": 0.0, "optB88-vdW": 0.0, "RPBE": 0.0}, {"member": "θ-CuAl₂(001)", "note": "As the precursor lands, a ligand already lets go of much of its hold on the metal, so its binding includes that, and its first barriers aren't those of the whole molecule. Whether a search finds such a form is partly chance, and can make similar precursors' binding differ by over 2 eV. The precursor's carbon has no sink in the model's main runs, so any that stays shuts the face, and limits the growth by assumption. A lack of deposition by the precursor alone, or a window's upper end, is therefore no sign that it's stable. In the other limit, if its carbon can also become graphite with no barrier, which may be too easy, the precursor alone still stops up to 650 °C in rev-vdW-DF2. Other residues, or fragments that don't reach bare C, can still shut the face, so that is no sign of stability either. Up to 400 °C the film is etched as CuI in only some functionals (350 to 400 °C in RPBE), so that may be their error. At 350 °C that gas's vapour pressure is about 1e-5 Pa in rev-vdW-DF2, 1e-9 Pa in r²SCAN+rVV10, 1e-6 Pa in optB88-vdW and 1e2 Pa in RPBE. Near or below the simulated amounts of Cu*, dmap*, I* and O*, DFT's layers rebuild the face or react, so their saturation is unsure, and a real face may go on reacting.", "rev-vdW-DF2": 0.0, "r²SCAN+rVV10": 0.0, "optB88-vdW": 0.0, "RPBE": 0.0}, {"member": "θ-CuAl₂(101)", "note": "As the precursor lands, a ligand already lets go of much of its hold on the metal, so its binding includes that, and its first barriers aren't those of the whole molecule. Whether a search finds such a form is partly chance, and can make similar precursors' binding differ by over 2 eV. The precursor's carbon has no sink in the model's main runs, so any that stays shuts the face, and limits the growth by assumption. A lack of deposition by the precursor alone, or a window's upper end, is therefore no sign that it's stable. In the other limit, if its carbon can also become graphite with no barrier, which may be too easy, the precursor alone still stops up to 650 °C in rev-vdW-DF2. Other residues, or fragments that don't reach bare C, can still shut the face, so that is no sign of stability either. Up to 400 °C the film is etched as CuI in only some functionals (350 to 400 °C in RPBE), so that may be their error. At 350 °C that gas's vapour pressure is about 1e-5 Pa in rev-vdW-DF2, 1e-9 Pa in r²SCAN+rVV10, 1e-6 Pa in optB88-vdW and 1e2 Pa in RPBE. Near or below the simulated amounts of Cu*, dmap*, I* and O*, DFT's layers rebuild the face or react, so their saturation is unsure, and a real face may go on reacting.", "rev-vdW-DF2": 0.0, "r²SCAN+rVV10": 0.0, "optB88-vdW": 0.0, "RPBE": 0.0}], "agreement": {"margin": 25.0, "all methods but RPBE": {"on_each_member's_sign": {"agree": 0, "disagree": 0, "too_close_to_tell": 3}, "on_each_pair's_order": {"agree": 0, "disagree": 0, "too_close_to_tell": 3}}, "all methods": {"on_each_member's_sign": {"agree": 0, "disagree": 0, "too_close_to_tell": 3}, "on_each_pair's_order": {"agree": 0, "disagree": 0, "too_close_to_tell": 3}}, "r²SCAN+rVV10 against rev-vdW-DF2": {"on_each_member's_sign": {"agree": 0, "disagree": 0, "too_close_to_tell": 3}, "on_each_pair's_order": {"agree": 0, "disagree": 0, "too_close_to_tell": 3}, "mean_difference": 0.0, "mean_absolute_difference_as_percent_of_the_mean_size": null, "mean_absolute_difference_in_changes_between_members_as_percent_of_their_mean_size": null}, "optB88-vdW against rev-vdW-DF2": {"on_each_member's_sign": {"agree": 0, "disagree": 0, "too_close_to_tell": 3}, "on_each_pair's_order": {"agree": 0, "disagree": 0, "too_close_to_tell": 3}, "mean_difference": 0.0, "mean_absolute_difference_as_percent_of_the_mean_size": null, "mean_absolute_difference_in_changes_between_members_as_percent_of_their_mean_size": null}, "RPBE against rev-vdW-DF2": {"on_each_member's_sign": {"agree": 0, "disagree": 0, "too_close_to_tell": 3}, "on_each_pair's_order": {"agree": 0, "disagree": 0, "too_close_to_tell": 3}, "mean_difference": 0.0, "mean_absolute_difference_as_percent_of_the_mean_size": null, "mean_absolute_difference_in_changes_between_members_as_percent_of_their_mean_size": null}}}]}